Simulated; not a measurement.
{"formula": "FrSb2Se4", "space_group": "P-1", "property": "Bader charges", "method": {"name": "r²SCAN+rVV10, with Bader's analysis of the density", "program": "our DFT code", "known_error": "In our tests on over 100 crystals, our DFT code's and VASP's mean charges of an element differed by 0.01 e in the median, and by about 0.3 e at most, in perchlorates, where our DFT code's match a calculation with all the electrons."}, "notes": ["Sites are numbered by element in the order of the structure's list, and are given only where an element's atoms differ by 0.05 e or more.", "A Bader charge is not an oxidation state: in a salt it's usually smaller, and in an alloy it also counts how the atoms share the space.", "Our own script averages the atoms' charges, and gives any maximum of the density on a bond between two like atoms of a non-metal or metalloid to those atoms.", "The values leave out spin–orbit coupling.", "The remaining notes are on the crystal's structure and ground state.", "Nearly all the compounds of Fr from which the hull is built are copies of like elements' compounds, so a missing competing phase is likelier than usual.", "The gap in r²SCAN+rVV10 is typically 20 to 30% too narrow, by our tests."], "values": {"mean_charges_e": {"Fr": 0.8, "Sb": 0.96, "Se": -0.68}, "charges_of_unlike_sites_e": {"Sb1": 0.99, "Sb2": 0.93, "Se1": -0.75, "Se2": -0.74, "Se3": -0.76, "Se4": -0.47}, "mean_basin_volumes_Å3": {"Fr": 39.9, "Sb": 25.3, "Se": 32.8}}, "structure": {"cell": {"a": 6.622, "b": 7.078, "c": 9.955, "alpha": 80.25, "beta": 87, "gamma": 74.89}, "sites": [["Fr", "2i", 0.1694, 0.1734, 0.0612], ["Sb", "2i", 0.1591, 0.1875, 0.5366], ["Sb", "2i", 0.4271, 0.5998, 0.6665], ["Se", "2i", 0.086, 0.4823, 0.7074], ["Se", "2i", 0.2125, 0.8463, 0.3976], ["Se", "2i", 0.3267, 0.9331, 0.758], ["Se", "2i", 0.4014, 0.5863, 0.0853]], "relaxed_in": "r²SCAN+rVV10", "starting_structure": "a guess, made by putting other elements into another crystal's structure, with its cell estimated from like compounds, by learned potentials and a fit to DFT's volumes"}, "ground_state": {"method": "r²SCAN+rVV10", "program": "our DFT code", "energy_above_hull_meV_per_atom": 0, "magnetic_order": "none"}, "run_times": {"this_property": ["Our DFT code, r²SCAN+rVV10 single point with Bader charges (14 atoms, 100 k-points): 50 s on 16 vCPUs (Intel Xeon)."]}}